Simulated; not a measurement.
{"material": "Fm-3m Xe(110) on I4₁/amd TiO₂(101)", "family": "junctions of semiconductors and insulators", "design": {"substrate": "TiO2 I4_1/amd", "film": "Xe", "fit": 1}, "method": "One abrupt interface between two stoichiometric slabs in vacuum, at 0 K, with the film strained to the substrate. Indices are on the axes of each space group's standard setting. Each crystal was relaxed beforehand in r²SCAN+rVV10 in VASP. The learned potential PET-MAD ranked its faces and endings, and with D3 chose the arrangement, and but for magnetic metals and some other magnets set the film's thinning and inner displacements and each slab's far face, which DFT holds as they are. r²SCAN+rVV10 in our DFT code (PAW, 480 eV, dipole correction) relaxed up to 6 Å on each side of the interface, and the same atoms of each slab alone, for up to three pairs of endings. The values are those of the pair with the highest work of separation less the cost of its two cuts, which is the potential's less what the bare slabs gain in DFT. Band edges are those of the unstrained bulk crystals in HSE06, plus any spin–orbit shift from r²SCAN in VASP, lined up by the atoms' potentials in each slab's middle, and followed to the interface along any field there.", "check_against_measurements": {"summary": "The valence offsets were compared with published measurements on 103 pairs, whatever face was measured, and the conduction offsets on 40, many of them derived from measured gaps. They were 0.91 and 0.93 eV off (root mean square). Half of the valence offsets were within 0.38 eV, but 19 missed by over 1 eV, and the worst by 3.9 eV. Sorted afterwards, those with a face that is said to be made neutral by a partly filled plane, or with a warning of a field, did no better than predicting no change, and those with a gap of over 6 eV were about 1.2 eV off. The work and the dipole are unchecked. About a fifth of the library was added after this comparison: most of its magnets, ordered alloys and semimetals, every crystal of over 24 atoms, and those with Pr, Nd or a noble gas.", "properties": {"valence offset": {"bar": "missed, with a mean error in a change of 0.92 eV, against a bar of 0.35 and 1.76 for predicting no change", "least_change_taken_as_resolved": "0.95 eV"}, "conduction offset": {"bar": "missed, with a mean error in a change of 0.70 eV, against a bar of 0.35 and 1.42 for predicting no change", "least_change_taken_as_resolved": "0.95 eV"}}}, "known_limit": "Our DFT code often warns that a k-mesh, which is shifted off Γ, lacks the crystal's symmetry. For 107 bulk crystals with that warning, the HSE06 gaps were within 0.1 eV of VASP's. Its effect on the slabs is untested.", "warnings": ["Nothing tests how far the two crystals would react in time, or whether this interface could be grown. Other faces, endings or oxygen contents can give very different values."], "substrate": {"formula": "TiO2", "space_group": "I4_1/amd", "lattice_lengths_A": [3.785, 3.785, 9.516], "face": "(101)", "cells_in_the_ending": 1, "outer_planes_before_relaxing": "O, TiO at 0.8 Å, TiO at 1.5 Å, O at 2.3 Å", "on_the_relaxed_bare_face": "each element's outermost atom lies at a depth of 0.0 Å for O and 0.8 Å for Ti", "hse06_gap_eV": 3.59, "r2scan_rvv10_gap_without_spin_orbit_coupling_eV": 2.48, "spin_orbit_coupling_included": false, "bare_ionisation_energy_eV": 8.53, "bare_electron_affinity_eV": 4.94}, "film": {"formula": "Xe", "space_group": "Fm-3m", "lattice_lengths_A": [6.121, 6.121, 6.121], "face": "(110)", "cells_in_the_ending": 1, "outer_planes_before_relaxing": "Xe, Xe at 2.2 Å", "note": "The lattice lengths are the unstrained crystal's, and the bare levels the strained film's.", "hse06_gap_eV": 6.97, "r2scan_rvv10_gap_without_spin_orbit_coupling_eV": 6.83, "spin_orbit_coupling_included": true, "bare_ionisation_energy_eV": 7.95, "bare_electron_affinity_eV": 0.98}, "fit": "3 cells of Xe(110) on 4 of TiO₂(101), with [1-1-2] along [010], in 77.5 Å² and 171 atoms; the film is strained by +1.0% and −3.4% in the plane and +1.1% along its normal", "values": {"valence_offset_eV": 0.4, "conduction_offset_eV": 3.77, "work_of_separation_J_per_m2": 0.15, "shortest_distance_across_A": 3.43, "interface_dipole_eV": -0.19, "alignment": "staggered (type II), with the lower conduction edge in TiO₂ and the higher valence edge in Xe"}, "standard_errors": {}, "definitions": {"valence_offset_eV": "The film's valence edge less the substrate's.", "conduction_offset_eV": "The film's conduction edge less the substrate's.", "work_of_separation_J_per_m2": "The energy to part the interface into two relaxed slabs, with the film still strained.", "shortest_distance_across_A": "The shortest distance between an atom of the substrate and one of the film.", "interface_dipole_eV": "How far joining raises the film's levels against the substrate's, from where a common vacuum level puts them."}, "search": ["the learned potential PET-MAD, with D3's dispersion, relaxed 32 placings, and has a work of separation of 0.11 J/m² for this one", "TiO₂ ends, before relaxing and in one cell of its face, in O, TiO at 0.8 Å, TiO at 1.5 Å, O at 2.3 Å"], "other_endings": [], "bonding": "shortest distance across 3.43 Å (Xe–O, the film's atom first); contacts within 1.17 times their covalent radii and 0.7 Å of both atoms' shortest: Xe–Ti 1.3 per nm² at 3.49 Å", "structure": {"cell_A": [[-7.571, 0.0, 0.0], [0.0, -10.242, 0.0], [0.0, 0.0, 53.76]], "symbols": "O Ti O O Ti O O Ti O O Ti O O Ti O O Ti O O Ti O O Ti O O Ti O O Ti O O Ti O O Ti O O Ti O O Ti O O Ti O O Ti O O Ti O O Ti O O Ti O O Ti O O Ti O O Ti O O Ti O O Ti O O Ti O O Ti O O Ti O O Ti O O Ti O O Ti O O Ti O O Ti O O Ti O O Ti O O Ti O O Ti O O Ti O O Ti O O Ti O O Ti O O Ti O O Ti O O Ti O O Ti O O Ti O O Ti O O Ti O O Ti O Xe Xe Xe Xe Xe Xe Xe Xe Xe Xe Xe Xe Xe Xe Xe Xe Xe Xe Xe Xe Xe Xe Xe Xe Xe Xe Xe", "substrate_atoms": 144, "positions_from_the_learned_potential_A": [[-5.68, -4.17, 6.62], [-5.68, -2.56, 7.47], [-3.79, -2.06, 7.25], [-5.68, -0.61, 8.02], [-3.79, -0.23, 8.04], [-5.68, -3.5, 8.98], [-3.79, -0.62, 10.08], [-5.67, -3.98, 10.88], [-3.79, -3.58, 11.0], [-5.68, -2.1, 11.56], [-3.79, -1.74, 11.7], [-5.68, -5.01, 12.44], [-3.79, -2.07, 13.61], [-3.79, -0.22, 14.34], [-3.79, -4.98, 14.49], [-5.68, -3.5, 15.07], [-3.79, -3.13, 15.22], [-3.79, -1.29, 15.95], [-3.79, -3.47, 17.13], [-3.79, -1.62, 17.86], [-5.68, -1.26, 18.0], [-5.68, -4.9, 18.59], [-3.79, -4.53, 18.74], [-3.79, -2.69, 19.47], [-3.79, -4.87, 20.64], [-3.79, -3.02, 21.38], [-5.68, -2.67, 21.5], [-3.78, -1.18, 22.07], [-5.67, -0.78, 22.19], [-3.78, -4.15, 23.0], [-5.67, -1.28, 24.09], [-3.78, -4.55, 25.04], [-5.68, -4.17, 25.06], [-3.78, -2.72, 25.83], [-5.68, -2.22, 25.6], [-5.69, -0.61, 26.46], [-1.9, -4.17, 6.62], [-1.9, -2.56, 7.47], [-0.0, -2.06, 7.25], [-1.9, -0.61, 8.02], [-0.01, -0.23, 8.04], [-1.89, -3.5, 8.98], [-0.0, -0.62, 10.08], [-1.89, -3.98, 10.88], [-7.57, -3.58, 11.0], [-1.89, -2.1, 11.56], [-0.0, -1.74, 11.7], [-1.89, -5.01, 12.44], [-0.0, -2.07, 13.61], [-0.0, -0.22, 14.34], [-0.0, -4.98, 14.49], [-1.89, -3.5, 15.07], [-0.0, -3.13, 15.22], [-0.0, -1.29, 15.95], [-0.0, -3.47, 17.13], [-0.0, -1.62, 17.86], [-1.89, -1.26, 18.0], [-1.89, -4.9, 18.59], [-0.0, -4.53, 18.74], [-0.0, -2.69, 19.47], [-0.0, -4.87, 20.64], [-0.0, -3.02, 21.38], [-1.89, -2.67, 21.5], [-7.57, -1.19, 22.08], [-1.89, -0.78, 22.19], [-7.57, -4.15, 23.0], [-1.9, -1.28, 24.09], [-7.57, -4.55, 25.02], [-1.89, -4.17, 25.06], [-0.0, -2.71, 25.81], [-1.89, -2.22, 25.59], [-1.88, -0.61, 26.46], [-3.79, -9.29, 6.62], [-3.79, -7.68, 7.47], [-1.89, -7.18, 7.25], [-3.79, -5.73, 8.02], [-1.9, -5.35, 8.04], [-3.79, -8.62, 8.98], [-1.89, -5.74, 10.08], [-3.78, -9.1, 10.88], [-1.89, -8.7, 11.0], [-3.79, -7.22, 11.56], [-1.89, -6.86, 11.7], [-3.79, -10.13, 12.44], [-1.89, -7.19, 13.61], [-1.89, -5.34, 14.34], [-1.89, -10.1, 14.49], [-3.79, -8.62, 15.07], [-1.89, -8.26, 15.22], [-1.89, -6.41, 15.95], [-1.89, -8.59, 17.13], [-1.89, -6.74, 17.86], [-3.79, -6.38, 18.0], [-3.79, -10.02, 18.59], [-1.89, -9.65, 18.74], [-1.89, -7.81, 19.47], [-1.89, -9.99, 20.64], [-1.89, -8.14, 21.38], [-3.78, -7.79, 21.5], [-1.89, -6.31, 22.08], [-3.78, -5.9, 22.2], [-1.89, -9.27, 23.0], [-3.79, -6.4, 24.09], [-1.89, -9.67, 25.03], [-3.78, -9.29, 25.07], [-1.89, -7.83, 25.83], [-3.78, -7.34, 25.6], [-3.78, -5.73, 26.46], [-0.0, -9.29, 6.62], [-0.0, -7.68, 7.47], [-5.68, -7.18, 7.25], [-0.0, -5.73, 8.02], [-5.69, -5.35, 8.04], [-0.0, -8.62, 8.98], [-5.68, -5.74, 10.08], [-7.57, -9.1, 10.88], [-5.68, -8.7, 11.0], [-0.0, -7.22, 11.56], [-5.68, -6.86, 11.7], [-0.0, -10.13, 12.44], [-5.68, -7.19, 13.61], [-5.68, -5.34, 14.34], [-5.68, -10.1, 14.49], [-0.0, -8.62, 15.07], [-5.68, -8.26, 15.22], [-5.68, -6.41, 15.95], [-5.68, -8.59, 17.13], [-5.68, -6.74, 17.86], [-0.0, -6.38, 18.0], [-0.0, -10.02, 18.59], [-5.68, -9.65, 18.74], [-5.68, -7.81, 19.47], [-5.68, -9.99, 20.64], [-5.68, -8.14, 21.38], [-7.57, -7.79, 21.5], [-5.68, -6.31, 22.08], [-7.57, -5.9, 22.19], [-5.68, -9.27, 23.0], [-0.0, -6.4, 24.09], [-5.68, -9.67, 25.03], [-7.57, -9.29, 25.06], [-5.68, -7.84, 25.82], [-7.57, -7.33, 25.59], [-7.56, -5.72, 26.45], [-1.37, -6.62, 47.14], [-5.18, -6.65, 44.86], [-1.38, -6.66, 42.65], [-5.15, -6.66, 40.41], [-1.36, -6.66, 38.22], [-5.15, -6.66, 36.04], [-1.38, -6.67, 33.81], [-5.22, -6.66, 31.54], [-1.5, -6.63, 29.42], [-3.89, -10.03, 47.14], [-0.13, -10.06, 44.86], [-3.91, -10.07, 42.65], [-0.1, -10.07, 40.41], [-3.89, -10.07, 38.22], [-0.1, -10.07, 36.04], [-3.88, -10.08, 33.79], [-0.05, -10.14, 31.39], [-3.86, -10.05, 29.32], [-6.41, -3.21, 47.14], [-2.66, -3.24, 44.86], [-6.43, -3.24, 42.65], [-2.62, -3.24, 40.41], [-6.41, -3.24, 38.22], [-2.62, -3.24, 36.04], [-6.42, -3.24, 33.79], [-2.61, -3.23, 31.48], [-6.22, -3.39, 29.12]], "relaxed_positions_A": [[-5.68, -4.17, 6.62], [-5.68, -2.56, 7.47], [-3.79, -2.06, 7.25], [-5.68, -0.61, 8.02], [-3.79, -0.23, 8.04], [-5.68, -3.5, 8.98], [-3.79, -0.62, 10.08], [-5.67, -3.98, 10.88], [-3.79, -3.58, 11.0], [-5.68, -2.1, 11.56], [-3.79, -1.74, 11.7], [-5.68, -5.01, 12.44], [-3.79, -2.07, 13.61], [-3.79, -0.22, 14.34], [-3.79, -4.98, 14.49], [-5.68, -3.5, 15.07], [-3.79, -3.13, 15.22], [-3.79, -1.29, 15.95], [-3.79, -3.47, 17.13], [-3.79, -1.62, 17.86], [-5.68, -1.26, 18.0], [-5.68, -4.9, 18.59], [-3.79, -4.53, 18.74], [-3.79, -2.69, 19.47], [-3.79, -4.87, 20.64], [-3.79, -3.02, 21.38], [-5.68, -2.67, 21.5], [-3.79, -1.18, 22.08], [-5.68, -0.78, 22.21], [-3.79, -4.14, 23.01], [-5.66, -1.27, 24.11], [-3.79, -4.52, 25.04], [-5.68, -4.14, 25.06], [-3.79, -2.7, 25.84], [-5.68, -2.18, 25.64], [-5.7, -0.57, 26.47], [-1.9, -4.17, 6.62], [-1.9, -2.56, 7.47], [-0.0, -2.06, 7.25], [-1.9, -0.61, 8.02], [-0.01, -0.23, 8.04], [-1.89, -3.5, 8.98], [-0.0, -0.62, 10.08], [-1.89, -3.98, 10.88], [-7.57, -3.58, 11.0], [-1.89, -2.1, 11.56], [0.0, -1.74, 11.7], [-1.89, -5.01, 12.44], [0.0, -2.07, 13.61], [0.0, -0.22, 14.34], [0.0, -4.98, 14.49], [-1.89, -3.5, 15.07], [0.0, -3.13, 15.22], [0.0, -1.29, 15.95], [0.0, -3.47, 17.13], [0.0, -1.62, 17.86], [-1.89, -1.26, 18.0], [-1.89, -4.9, 18.59], [0.0, -4.53, 18.74], [0.0, -2.69, 19.47], [0.0, -4.87, 20.64], [0.0, -3.02, 21.38], [-1.89, -2.67, 21.5], [-7.57, -1.19, 22.09], [-1.89, -0.77, 22.21], [-7.57, -4.14, 23.0], [-1.92, -1.26, 24.1], [-7.57, -4.51, 25.02], [-1.9, -4.15, 25.07], [-0.01, -2.69, 25.79], [-1.9, -2.18, 25.62], [-1.87, -0.58, 26.47], [-3.79, -9.29, 6.62], [-3.79, -7.68, 7.47], [-1.89, -7.18, 7.25], [-3.79, -5.73, 8.02], [-1.9, -5.35, 8.04], [-3.79, -8.62, 8.98], [-1.89, -5.74, 10.08], [-3.78, -9.1, 10.88], [-1.89, -8.7, 11.0], [-3.79, -7.22, 11.56], [-1.89, -6.86, 11.7], [-3.79, -10.13, 12.44], [-1.89, -7.19, 13.61], [-1.89, -5.34, 14.34], [-1.89, -10.1, 14.49], [-3.79, -8.62, 15.07], [-1.89, -8.26, 15.22], [-1.89, -6.41, 15.95], [-1.89, -8.59, 17.13], [-1.89, -6.74, 17.86], [-3.79, -6.38, 18.0], [-3.79, -10.02, 18.59], [-1.89, -9.65, 18.74], [-1.89, -7.81, 19.47], [-1.89, -9.99, 20.64], [-1.89, -8.14, 21.38], [-3.79, -7.79, 21.5], [-1.89, -6.31, 22.08], [-3.79, -5.89, 22.21], [-1.89, -9.26, 23.0], [-3.79, -6.39, 24.11], [-1.89, -9.64, 25.04], [-3.79, -9.27, 25.08], [-1.89, -7.82, 25.83], [-3.79, -7.31, 25.64], [-3.79, -5.7, 26.48], [-0.0, -9.29, 6.62], [-0.0, -7.68, 7.47], [-5.68, -7.18, 7.25], [-0.0, -5.73, 8.02], [-5.69, -5.35, 8.04], [-0.0, -8.62, 8.98], [-5.68, -5.74, 10.08], [-7.57, -9.1, 10.88], [-5.68, -8.7, 11.0], [0.0, -7.22, 11.56], [-5.68, -6.86, 11.7], [0.0, -10.13, 12.44], [-5.68, -7.19, 13.61], [-5.68, -5.34, 14.34], [-5.68, -10.1, 14.49], [0.0, -8.62, 15.07], [-5.68, -8.26, 15.22], [-5.68, -6.41, 15.95], [-5.68, -8.59, 17.13], [-5.68, -6.74, 17.86], [0.0, -6.38, 18.0], [0.0, -10.02, 18.59], [-5.68, -9.65, 18.74], [-5.68, -7.81, 19.47], [-5.68, -9.99, 20.64], [-5.68, -8.14, 21.38], [-7.57, -7.79, 21.5], [-5.68, -6.3, 22.09], [-7.57, -5.9, 22.2], [-5.68, -9.26, 23.01], [-0.0, -6.39, 24.1], [-5.68, -9.64, 25.03], [-7.57, -9.26, 25.06], [-5.68, -7.82, 25.83], [-7.57, -7.3, 25.62], [-7.56, -5.69, 26.45], [-1.37, -6.62, 46.97], [-5.18, -6.65, 44.69], [-1.38, -6.66, 42.48], [-5.15, -6.66, 40.24], [-1.36, -6.66, 38.05], [-5.15, -6.66, 35.87], [-1.37, -6.68, 33.71], [-5.2, -6.65, 31.5], [-1.44, -6.62, 29.41], [-3.89, -10.04, 46.97], [-0.13, -10.07, 44.69], [-3.9, -10.08, 42.48], [-0.1, -10.08, 40.24], [-3.89, -10.08, 38.05], [-0.1, -10.08, 35.87], [-3.91, -10.07, 33.7], [-0.08, -10.13, 31.38], [-3.87, -9.97, 29.25], [-6.41, -3.21, 46.97], [-2.66, -3.24, 44.69], [-6.43, -3.25, 42.48], [-2.62, -3.25, 40.24], [-6.41, -3.25, 38.05], [-2.62, -3.25, 35.87], [-6.41, -3.25, 33.66], [-2.61, -3.22, 31.5], [-6.05, -3.37, 28.9]], "largest_force_eV_per_A": 0.041}, "run_times": ["structure search with the learned potential PET-MAD and D3 (171 atoms): 347 s on 16 vCPUs (Intel Xeon).", "r²SCAN+rVV10 potentials and edges of a bulk crystal in our DFT code, 2 runs (1 to 6 atoms): 4 to 7 s each on 16 vCPUs (AMD EPYC, Intel Xeon).", "HSE06 band edges of a bulk crystal in our DFT code, 2 runs (1 to 6 atoms): 6 to 8 s each on 16 vCPUs (AMD EPYC).", "r²SCAN+rVV10 relaxation of a slab in our DFT code, 3 runs (27 to 171 atoms): 37 to 897 s each on 16 vCPUs (Intel Xeon).", "r²SCAN+rVV10 single point of a slab in our DFT code, 3 runs (27 to 171 atoms): 21 to 474 s each on 16 vCPUs (AMD EPYC, Intel Xeon)."]}